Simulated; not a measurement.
{"series": "Pairs of B on a site of C with a defect on a site of Si in 4H-SiC, at the charge +1", "what_changes": "the partner", "about": "These values are gathered from the members' own records, and the series may have further members that aren't given here. A pair of members is compared in the methods that have both. The methods disagree on it if two put it in opposite orders, each by more than any stated margin, and it's otherwise too close to tell if one is within that margin. Signs are counted likewise. A percentage is null where the mean size is within the margin. Agreement between methods doesn't show that they're right.", "quantities": [{"quantity": "the relaxation volume with the Fermi level tied to the conduction band's edge, in Å³", "methods_and_checks": ["Plane-wave PAW DFT, from supercells' stresses, with each method on its own lattice. Against measurements, and as a share of their mean size, HSE06 missed the volumes of 12 dopants in Si, Ge, GaAs and diamond by 20% on average, the pressure shifts of 16 levels in Si, Ge, GaAs and InP by 19%, and the traceless dipoles of 6 defects in Si and diamond by 26%, with every clear sign right. Most of those levels' shifts are largely the band's own. No other host was checked, and so no oxide or nitride."], "members": [{"member": "As on a site of Si", "HSE06": 6.8, "DD-r²SCAN": 6.9, "r²SCAN": 7.1}, {"member": "Ge on a site of Si", "HSE06": 7.7, "DD-r²SCAN": 7.8, "r²SCAN": 7.8}, {"member": "P on a site of Si", "HSE06": 2.6, "DD-r²SCAN": 2.7, "r²SCAN": 2.8}], "agreement": {"margin": 0.7, "all methods": {"on_each_member's_sign": {"agree": 3, "disagree": 0}, "on_each_pair's_order": {"agree": 2, "disagree": 0, "too_close_to_tell": 1}}, "DD-r²SCAN against HSE06": {"on_each_member's_sign": {"agree": 3, "disagree": 0}, "on_each_pair's_order": {"agree": 3, "disagree": 0}, "mean_difference": 0.1, "mean_absolute_difference_as_percent_of_the_mean_size": 1.8, "mean_absolute_difference_in_changes_between_members_as_percent_of_their_mean_size": 0.0}, "r²SCAN against HSE06": {"on_each_member's_sign": {"agree": 3, "disagree": 0}, "on_each_pair's_order": {"agree": 2, "disagree": 0, "too_close_to_tell": 1}, "mean_difference": 0.2, "mean_absolute_difference_as_percent_of_the_mean_size": 3.5, "mean_absolute_difference_in_changes_between_members_as_percent_of_their_mean_size": 3.9}}}]}